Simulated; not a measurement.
{"formula": "GdOAt", "space_group": "P4/nmm", "property": "band gap", "method": {"name": "HSE06, without phonons or spin–orbit coupling, but for the values that name the coupling", "program": "dft", "known_error": "We have no test against measurement on compounds of Po or At, and in our tests on 56 of Tl, Pb or Bi, HSE06 without spin–orbit coupling missed the measured gap by 0.5 eV on average, and was usually too wide."}, "notes": ["HSE06's band edges were sought on its k-mesh, at points where the ground state's bands lie at or near their edges, and where its own levels pointed to a narrower gap. So a place that symmetry doesn't fix is usually taken from those bands, and is only rough.", "That is with the moments along c, and is only an estimate, since a magnet's band edges may be other states in the two methods.", "Coordinates of k are in the reciprocal axes of the conventional cell.", "The remaining notes are on the crystal's structure and ground state.", "Nearly all the compounds of At from which the hull is built are copies of like elements' compounds, so a missing competing phase is likelier than usual.", "Spin–orbit coupling, left out unless a result names it, is strong in At. In our r²SCAN tests it raised four astatides' formation energies by 0.2 eV per At atom, lowered KAtF₄'s by as much, and narrowed the astatides' gaps by up to 0.9 eV.", "r²SCAN+rVV10 can choose the wrong magnetic order, or give one to a crystal that really has none."], "values": {"band_gap_eV": 3.65, "gap_type": "indirect", "valence_top_at": "near k = (0.35, 0, 0)", "conduction_bottom_at": "near k = (0.4, 0.4, 0)", "least_direct_gap_eV": 3.87, "least_direct_gap_at": "Γ", "band_gap_with_spin_orbit_eV": 2.85}, "structure": {"origin_choice": 2, "cell": {"a": 4.003, "c": 9.485}, "sites": [["Gd", "2c", 0.25, 0.25, 0.116], ["O", "2a", 0.75, 0.25, 0], ["At", "2c", 0.25, 0.25, 0.6743]], "relaxed_in": "r²SCAN+rVV10", "starting_structure": "a guess, made by putting other elements into another crystal's structure, with its cell estimated from like compounds, by learned potentials and a fit to DFT's volumes"}, "ground_state": {"method": "r²SCAN+rVV10", "program": "dft", "energy_above_hull_meV_per_atom": 0, "band_gap_eV": 2.95, "band_gap_with_spin_orbit_eV": 2.15, "magnetic_order": "antiferromagnetic"}, "notes_on_the_results": {"notes": ["The gap with spin–orbit coupling is HSE06's, less the 0.80 eV that the coupling takes from the gap in r²SCAN+rVV10 on this structure."]}, "run_times": {"this_property": ["HSE06 single point with band energies (6 atoms, 75 k-points, bands at 7 k-points, spin-polarised): 38 s on 16 vCPUs (AMD EPYC)."]}}